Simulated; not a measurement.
{"material": "P2₁ Te₂O₅(001) on P4₂/nmc ZrO₂(100)", "family": "junctions of semiconductors and insulators", "design": {"substrate": "ZrO2 P4_2/nmc", "film": "Te2O5", "fit": 1}, "method": "One abrupt interface between two stoichiometric slabs in vacuum, at 0 K, with the film strained to the substrate. Indices are on the axes of each space group's standard setting. Each crystal was relaxed beforehand in r²SCAN+rVV10 in VASP. The learned potential PET-MAD ranked its faces and endings, and with D3 chose the arrangement, and but for magnetic metals and some other magnets set the film's thinning and inner displacements and each slab's far face, which DFT holds as they are. r²SCAN+rVV10 in our DFT code (PAW, 480 eV, dipole correction) relaxed up to 6 Å on each side of the interface, and the same atoms of each slab alone, for up to three pairs of endings. The values are those of the pair with the highest work of separation less the cost of its two cuts, which is the potential's less what the bare slabs gain in DFT. Band edges are those of the unstrained bulk crystals in HSE06, plus any spin–orbit shift from r²SCAN in VASP, lined up by the atoms' potentials in each slab's middle, and followed to the interface along any field there.", "check_against_measurements": {"summary": "The valence offsets were compared with published measurements on 103 pairs, whatever face was measured, and the conduction offsets on 40, many of them derived from measured gaps. They were 0.91 and 0.93 eV off (root mean square). Half of the valence offsets were within 0.38 eV, but 19 missed by over 1 eV, and the worst by 3.9 eV. Sorted afterwards, those with a face that is said to be made neutral by a partly filled plane, or with a warning of a field, did no better than predicting no change, and those with a gap of over 6 eV were about 1.2 eV off. The work and the dipole are unchecked. About a fifth of the library was added after this comparison: most of its magnets, ordered alloys and semimetals, every crystal of over 24 atoms, and those with Pr, Nd or a noble gas.", "properties": {"valence offset": {"bar": "missed, with a mean error in a change of 0.92 eV, against a bar of 0.35 and 1.76 for predicting no change", "least_change_taken_as_resolved": "0.95 eV"}, "conduction offset": {"bar": "missed, with a mean error in a change of 0.70 eV, against a bar of 0.35 and 1.42 for predicting no change", "least_change_taken_as_resolved": "0.95 eV"}}}, "warnings": ["Nothing tests how far the two crystals would react in time, or whether this interface could be grown. Other faces, endings or oxygen contents can give very different values."], "caution": "Some of these results are doubtful; see the notes after them.", "substrate": {"formula": "ZrO2", "space_group": "P4_2/nmc", "lattice_lengths_A": [3.596, 3.596, 5.201], "face": "(100)", "cells_in_the_ending": 1, "outer_planes_before_relaxing": "ZrO₂, ZrO₂ at 1.8 Å", "on_the_relaxed_bare_face": "each element's outermost atom lies at a depth of 0.0 Å for O and 0.3 Å for Zr", "hse06_gap_eV": 5.69, "r2scan_rvv10_gap_without_spin_orbit_coupling_eV": 4.58, "spin_orbit_coupling_included": true, "bare_ionisation_energy_eV": 7.11, "bare_electron_affinity_eV": 1.42}, "film": {"formula": "Te2O5", "space_group": "P2_1", "lattice_lengths_A": [5.371, 4.681, 7.903], "face": "(001)", "cells_in_the_ending": 1, "outer_planes_before_relaxing": "O, Te at 0.8 Å, O₂ at 2.1 Å, O₂ at 3.0 Å (the cut goes through a plane of O₂, and leaves it partly filled, with O)", "on_the_relaxed_bare_face": "each element's outermost atom lies at a depth of 0.0 Å for O and 1.0 Å for Te", "note": "The lattice lengths are the unstrained crystal's, and the bare levels the strained film's.", "hse06_gap_eV": 3.33, "r2scan_rvv10_gap_without_spin_orbit_coupling_eV": 2.56, "spin_orbit_coupling_included": true, "bare_ionisation_energy_eV": 8.83, "bare_electron_affinity_eV": 5.49}, "fit": "3 cells of Te₂O₅(001) on 4 of ZrO₂(100), with [100] along [001], in 74.8 Å² and 258 atoms; the film is strained by +2.4% and −3.2% in the plane and −0.7% along its normal", "values": {"valence_offset_eV": -0.71, "conduction_offset_eV": -3.07, "work_of_separation_J_per_m2": 1.05, "shortest_distance_across_A": 2.08, "interface_dipole_eV": 1.01, "alignment": "staggered (type II), with the lower conduction edge in Te₂O₅ and the higher valence edge in ZrO₂"}, "standard_errors": {}, "definitions": {"valence_offset_eV": "The film's valence edge less the substrate's.", "conduction_offset_eV": "The film's conduction edge less the substrate's.", "work_of_separation_J_per_m2": "The energy to part the interface into two relaxed slabs, with the film still strained.", "shortest_distance_across_A": "The shortest distance between an atom of the substrate and one of the film.", "interface_dipole_eV": "How far joining raises the film's levels against the substrate's, from where a common vacuum level puts them."}, "search": ["the learned potential PET-MAD, with D3's dispersion, relaxed 32 placings, and has a work of separation of 1.18 J/m² for this one", "ZrO₂ ends, before relaxing and in one cell of its face, in ZrO₂, ZrO₂ at 1.8 Å", "Te₂O₅ ends, before relaxing and in one cell of its face, in O, Te at 0.8 Å, O₂ at 2.1 Å, O₂ at 3.0 Å (the cut goes through a plane of O₂, and leaves it partly filled, with O)", "Te₂O₅ is chiral, and the search may have laid it in either hand"], "other_endings": [], "bonding": "shortest distance across 2.08 Å (O–Zr, the film's atom first); contacts within 1.17 times their covalent radii and 0.7 Å of both atoms' shortest: O–Zr 4.0 per nm² at 2.08–2.22 Å, Te–O 1.3 per nm² at 2.10 Å", "structure": {"cell_A": [[0.0, 5.201, 0.0], [-14.383, 0.0, 0.0], [0.0, 0.0, 57.6]], "symbols": "Zr O O Zr O O Zr O O Zr O O Zr O O Zr O O Zr O O Zr O O Zr O O Zr O O Zr O O Zr O O Zr O O Zr O O Zr O O Zr O O Zr O O Zr O O Zr O O Zr O O Zr O O Zr O O Zr O O Zr O O Zr O O Zr O O Zr O O Zr O O Zr O O Zr O O Zr O O Zr O O Zr O O Zr O O Zr O O Zr O O Zr O O Zr O O Zr O O Zr O O Zr O O Zr O O Zr O O Zr O O O Te O O O O Te Te O O O O Te O O Te O O O O Te Te O O O O Te O O Te O O O O Te Te O O O O Te O O Te O O O O Te Te O O O O Te O O Te O O O O Te Te O O O O Te O O Te O O O O Te Te O O O O Te O O Te O O O O Te Te O O O O Te O O Te O O O O Te Te O O O O Te O O Te O O O O Te Te O O O O Te O", "substrate_atoms": 132, "positions_from_the_learned_potential_A": [[-10.79, 2.11, 7.53], [-8.99, 0.98, 7.19], [-8.99, 3.43, 7.24], [-8.99, 4.76, 8.79], [-10.79, 0.75, 9.05], [-10.79, 3.39, 9.08], [-10.78, 2.55, 11.01], [-8.99, 1.6, 11.01], [-8.99, 4.19, 10.86], [-8.99, 0.0, 12.7], [-10.79, 1.04, 12.7], [-10.79, 3.64, 12.7], [-10.79, 2.6, 14.5], [-8.99, 1.56, 14.5], [-8.99, 4.16, 14.5], [-8.99, 0.0, 16.29], [-10.79, 1.04, 16.29], [-10.79, 3.64, 16.29], [-10.79, 2.6, 18.09], [-8.99, 1.56, 18.09], [-8.99, 4.16, 18.09], [-8.99, 0.0, 19.89], [-10.79, 1.04, 19.89], [-10.79, 3.64, 19.89], [-10.76, 2.59, 21.65], [-8.98, 1.63, 21.58], [-8.96, 4.23, 21.74], [-8.98, 4.92, 23.83], [-10.77, 0.86, 23.56], [-10.71, 3.49, 23.53], [-10.87, 2.29, 25.18], [-8.99, 1.19, 25.39], [-8.91, 3.68, 25.47], [-7.19, 2.11, 7.53], [-5.39, 0.98, 7.19], [-5.39, 3.43, 7.24], [-5.39, 4.76, 8.79], [-7.19, 0.75, 9.05], [-7.19, 3.39, 9.08], [-7.19, 2.55, 11.01], [-5.39, 1.6, 11.01], [-5.4, 4.19, 10.86], [-5.39, 0.0, 12.7], [-7.19, 1.04, 12.7], [-7.19, 3.64, 12.7], [-7.19, 2.6, 14.5], [-5.39, 1.56, 14.5], [-5.39, 4.16, 14.5], [-5.39, 0.0, 16.29], [-7.19, 1.04, 16.29], [-7.19, 3.64, 16.29], [-7.19, 2.6, 18.09], [-5.39, 1.56, 18.09], [-5.39, 4.16, 18.09], [-5.39, 0.0, 19.89], [-7.19, 1.04, 19.89], [-7.19, 3.64, 19.89], [-7.19, 2.61, 21.64], [-5.41, 1.64, 21.55], [-5.48, 4.25, 21.7], [-5.4, 4.93, 23.76], [-7.19, 0.87, 23.59], [-7.16, 3.49, 23.57], [-7.19, 2.26, 25.2], [-5.31, 1.2, 25.34], [-5.3, 3.7, 25.41], [-3.6, 2.11, 7.53], [-1.8, 0.98, 7.19], [-1.8, 3.43, 7.24], [-1.8, 4.76, 8.79], [-3.59, 0.75, 9.05], [-3.6, 3.39, 9.08], [-3.59, 2.55, 11.01], [-1.8, 1.6, 11.01], [-1.8, 4.19, 10.86], [-1.8, 0.0, 12.7], [-3.6, 1.04, 12.7], [-3.6, 3.64, 12.7], [-3.6, 2.6, 14.5], [-1.8, 1.56, 14.5], [-1.8, 4.16, 14.5], [-1.8, 0.0, 16.29], [-3.6, 1.04, 16.29], [-3.6, 3.64, 16.29], [-3.6, 2.6, 18.09], [-1.8, 1.56, 18.09], [-1.8, 4.16, 18.09], [-1.8, 0.0, 19.89], [-3.6, 1.04, 19.89], [-3.6, 3.64, 19.89], [-3.6, 2.54, 21.59], [-1.79, 1.58, 21.58], [-1.82, 4.17, 21.67], [-1.8, 4.97, 23.64], [-3.62, 0.91, 23.4], [-3.7, 3.54, 23.39], [-3.54, 2.3, 24.95], [-1.83, 1.18, 25.25], [-1.92, 3.68, 25.16], [-0.0, 2.11, 7.53], [-12.59, 0.98, 7.19], [-12.59, 3.43, 7.24], [-12.58, 4.76, 8.79], [-14.38, 0.75, 9.05], [-0.0, 3.39, 9.08], [-14.38, 2.55, 11.01], [-12.58, 1.6, 11.01], [-12.59, 4.19, 10.86], [-12.59, 0.0, 12.7], [0.0, 1.04, 12.7], [0.0, 3.64, 12.7], [0.0, 2.6, 14.5], [-12.59, 1.56, 14.5], [-12.59, 4.16, 14.5], [-12.59, 0.0, 16.29], [0.0, 1.04, 16.29], [0.0, 3.64, 16.29], [0.0, 2.6, 18.09], [-12.59, 1.56, 18.09], [-12.59, 4.16, 18.09], [-12.59, 0.0, 19.89], [0.0, 1.04, 19.89], [0.0, 3.64, 19.89], [-14.36, 2.55, 21.63], [-12.56, 1.6, 21.6], [-12.56, 4.19, 21.71], [-12.59, 4.96, 23.71], [-14.38, 0.9, 23.45], [-0.02, 3.54, 23.45], [-0.03, 2.33, 25.09], [-12.64, 1.18, 25.33], [-12.6, 3.67, 25.25], [-3.38, 1.96, 50.41], [-2.05, 1.38, 49.37], [-3.06, 0.15, 48.21], [-2.19, 2.82, 48.06], [-4.75, 1.86, 47.11], [-5.28, 4.49, 47.07], [-3.79, 0.32, 46.46], [-6.16, 2.94, 46.32], [-2.88, 4.0, 45.72], [-2.39, 1.41, 45.67], [-4.72, 0.45, 44.78], [-5.39, 3.08, 44.59], [-4.42, 1.7, 43.39], [-6.15, 1.43, 42.6], [-3.75, 5.2, 42.45], [-2.03, 4.93, 41.66], [-2.99, 3.55, 40.45], [-2.54, 0.93, 40.26], [-5.13, 4.97, 39.53], [-5.23, 2.36, 39.47], [-3.92, 3.6, 38.84], [-6.32, 1.03, 38.63], [-2.83, 2.26, 37.98], [-2.74, 4.86, 37.93], [-4.93, 3.69, 37.2], [-5.39, 1.08, 37.02], [-4.42, 4.9, 35.81], [-6.15, 4.63, 35.02], [-3.75, 3.19, 34.87], [-2.03, 2.92, 34.08], [-3.09, 1.63, 32.77], [-2.35, 4.21, 32.68], [-4.8, 3.33, 31.64], [-5.36, 0.72, 31.62], [-3.82, 1.76, 31.04], [-6.26, 4.37, 30.96], [-2.97, 0.17, 30.33], [-2.39, 2.8, 30.25], [-4.7, 1.81, 29.29], [-5.62, 4.51, 29.11], [-5.13, 3.09, 27.9], [-6.82, 2.46, 27.42], [-8.17, 1.96, 50.41], [-6.84, 1.38, 49.37], [-7.85, 0.15, 48.21], [-6.99, 2.82, 48.06], [-9.54, 1.86, 47.11], [-10.08, 4.49, 47.07], [-8.58, 0.32, 46.46], [-10.96, 2.94, 46.32], [-7.67, 4.0, 45.72], [-7.19, 1.41, 45.67], [-9.52, 0.45, 44.78], [-10.18, 3.08, 44.59], [-9.22, 1.7, 43.39], [-10.94, 1.43, 42.6], [-8.54, 5.2, 42.45], [-6.82, 4.93, 41.66], [-7.79, 3.55, 40.45], [-7.33, 0.93, 40.26], [-9.92, 4.97, 39.53], [-10.02, 2.36, 39.47], [-8.71, 3.6, 38.84], [-11.11, 1.03, 38.63], [-7.63, 2.26, 37.98], [-7.53, 4.86, 37.93], [-9.72, 3.69, 37.2], [-10.18, 1.08, 37.02], [-9.22, 4.9, 35.81], [-10.94, 4.63, 35.02], [-8.54, 3.19, 34.87], [-6.82, 2.92, 34.08], [-7.85, 1.61, 32.82], [-7.1, 4.21, 32.68], [-9.58, 3.34, 31.77], [-10.16, 0.75, 31.72], [-8.62, 1.77, 31.11], [-11.03, 4.38, 31.04], [-7.79, 0.18, 30.37], [-7.19, 2.81, 30.32], [-9.44, 1.94, 29.37], [-10.38, 4.58, 29.25], [-9.33, 3.4, 28.09], [-10.83, 2.67, 27.29], [-12.97, 1.96, 50.41], [-11.64, 1.38, 49.37], [-12.65, 0.15, 48.21], [-11.78, 2.82, 48.06], [-14.34, 1.86, 47.11], [-0.49, 4.49, 47.07], [-13.38, 0.32, 46.46], [-1.37, 2.94, 46.32], [-12.47, 4.0, 45.72], [-11.98, 1.41, 45.67], [-14.31, 0.45, 44.78], [-0.59, 3.08, 44.59], [-14.01, 1.7, 43.39], [-1.35, 1.43, 42.6], [-13.34, 5.2, 42.45], [-11.62, 4.93, 41.66], [-12.58, 3.55, 40.45], [-12.13, 0.93, 40.26], [-0.34, 4.97, 39.53], [-0.43, 2.36, 39.47], [-13.5, 3.6, 38.84], [-1.52, 1.03, 38.63], [-12.42, 2.26, 37.98], [-12.33, 4.86, 37.93], [-0.14, 3.69, 37.2], [-0.59, 1.08, 37.02], [-14.01, 4.9, 35.81], [-1.35, 4.63, 35.02], [-13.34, 3.19, 34.87], [-11.62, 2.92, 34.08], [-12.68, 1.58, 32.89], [-11.95, 4.21, 32.71], [-0.04, 3.3, 31.77], [-0.6, 0.71, 31.68], [-13.43, 1.74, 31.18], [-1.48, 4.35, 30.97], [-12.56, 0.17, 30.44], [-11.95, 2.8, 30.42], [-14.1, 1.95, 29.39], [-0.66, 4.55, 29.24], [-13.64, 3.52, 28.37], [-0.32, 2.79, 27.09]], "relaxed_positions_A": [[-10.79, 2.11, 7.53], [-8.99, 0.98, 7.19], [-8.99, 3.43, 7.24], [-8.99, 4.76, 8.79], [-10.79, 0.75, 9.05], [-10.79, 3.39, 9.08], [-10.78, 2.55, 11.01], [-8.99, 1.6, 11.01], [-8.99, 4.19, 10.86], [-8.99, 0.0, 12.7], [-10.79, 1.04, 12.7], [-10.79, 3.64, 12.7], [-10.79, 2.6, 14.5], [-8.99, 1.56, 14.5], [-8.99, 4.16, 14.5], [-8.99, 0.0, 16.29], [-10.79, 1.04, 16.29], [-10.79, 3.64, 16.29], [-10.79, 2.6, 18.09], [-8.99, 1.56, 18.09], [-8.99, 4.16, 18.09], [-8.99, 0.0, 19.89], [-10.79, 1.04, 19.89], [-10.79, 3.64, 19.89], [-10.77, 2.56, 21.62], [-8.98, 1.6, 21.61], [-8.95, 4.2, 21.76], [-9.0, 4.87, 23.79], [-10.78, 0.8, 23.55], [-10.73, 3.44, 23.55], [-10.91, 2.21, 25.16], [-9.02, 1.12, 25.4], [-8.91, 3.63, 25.48], [-7.19, 2.11, 7.53], [-5.39, 0.98, 7.19], [-5.39, 3.43, 7.24], [-5.39, 4.76, 8.79], [-7.19, 0.75, 9.05], [-7.19, 3.39, 9.08], [-7.19, 2.55, 11.01], [-5.39, 1.6, 11.01], [-5.4, 4.19, 10.86], [-5.39, 0.0, 12.7], [-7.19, 1.04, 12.7], [-7.19, 3.64, 12.7], [-7.19, 2.6, 14.5], [-5.39, 1.56, 14.5], [-5.39, 4.16, 14.5], [-5.39, 0.0, 16.29], [-7.19, 1.04, 16.29], [-7.19, 3.64, 16.29], [-7.19, 2.6, 18.09], [-5.39, 1.56, 18.09], [-5.39, 4.16, 18.09], [-5.39, 0.0, 19.89], [-7.19, 1.04, 19.89], [-7.19, 3.64, 19.89], [-7.2, 2.59, 21.63], [-5.41, 1.61, 21.63], [-5.48, 4.23, 21.71], [-5.41, 4.95, 23.71], [-7.23, 0.81, 23.58], [-7.11, 3.45, 23.6], [-7.26, 2.2, 25.19], [-5.32, 1.26, 25.24], [-5.33, 3.82, 25.63], [-3.6, 2.11, 7.53], [-1.8, 0.98, 7.19], [-1.8, 3.43, 7.24], [-1.8, 4.76, 8.79], [-3.59, 0.75, 9.05], [-3.6, 3.39, 9.08], [-3.59, 2.55, 11.01], [-1.8, 1.6, 11.01], [-1.8, 4.19, 10.86], [-1.8, 0.0, 12.7], [-3.6, 1.04, 12.7], [-3.6, 3.64, 12.7], [-3.6, 2.6, 14.5], [-1.8, 1.56, 14.5], [-1.8, 4.16, 14.5], [-1.8, 0.0, 16.29], [-3.6, 1.04, 16.29], [-3.6, 3.64, 16.29], [-3.6, 2.6, 18.09], [-1.8, 1.56, 18.09], [-1.8, 4.16, 18.09], [-1.8, 0.0, 19.89], [-3.6, 1.04, 19.89], [-3.6, 3.64, 19.89], [-3.59, 2.53, 21.58], [-1.79, 1.54, 21.61], [-1.85, 4.12, 21.68], [-1.76, 4.91, 23.6], [-3.57, 0.84, 23.4], [-3.79, 3.47, 23.45], [-3.47, 2.2, 24.96], [-1.8, 1.08, 25.26], [-1.88, 3.58, 25.09], [-0.0, 2.11, 7.53], [-12.59, 0.98, 7.19], [-12.59, 3.43, 7.24], [-12.58, 4.76, 8.79], [-14.38, 0.75, 9.05], [-0.0, 3.39, 9.08], [-14.38, 2.55, 11.01], [-12.58, 1.6, 11.01], [-12.59, 4.19, 10.86], [-12.59, 0.0, 12.7], [0.0, 1.04, 12.7], [0.0, 3.64, 12.7], [0.0, 2.6, 14.5], [-12.59, 1.56, 14.5], [-12.59, 4.16, 14.5], [-12.59, 0.0, 16.29], [0.0, 1.04, 16.29], [0.0, 3.64, 16.29], [0.0, 2.6, 18.09], [-12.59, 1.56, 18.09], [-12.59, 4.16, 18.09], [-12.59, 0.0, 19.89], [0.0, 1.04, 19.89], [0.0, 3.64, 19.89], [-14.36, 2.52, 21.59], [-12.56, 1.57, 21.6], [-12.53, 4.16, 21.71], [-12.58, 4.88, 23.7], [-14.37, 0.85, 23.43], [0.02, 3.5, 23.42], [-0.02, 2.27, 25.04], [-12.64, 1.09, 25.34], [-12.63, 3.59, 25.28], [-3.28, 2.06, 50.2], [-1.95, 1.48, 49.16], [-2.96, 0.24, 48.0], [-2.09, 2.91, 47.85], [-4.65, 1.96, 46.9], [-5.18, 4.58, 46.86], [-3.69, 0.42, 46.25], [-6.06, 3.03, 46.11], [-2.78, 4.09, 45.51], [-2.3, 1.51, 45.46], [-4.63, 0.54, 44.57], [-5.29, 3.17, 44.38], [-4.32, 1.8, 43.18], [-6.05, 1.52, 42.39], [-3.65, 5.29, 42.24], [-1.93, 5.02, 41.45], [-2.9, 3.64, 40.24], [-2.44, 1.03, 40.05], [-5.03, 5.06, 39.32], [-5.13, 2.46, 39.26], [-3.82, 3.69, 38.63], [-6.22, 1.12, 38.42], [-2.73, 2.36, 37.77], [-2.64, 4.96, 37.72], [-4.83, 3.78, 36.99], [-5.29, 1.17, 36.81], [-4.32, 4.99, 35.6], [-6.05, 4.72, 34.81], [-3.65, 3.29, 34.66], [-1.93, 3.02, 33.87], [-2.98, 1.74, 32.57], [-2.25, 4.32, 32.51], [-4.74, 3.38, 31.47], [-5.23, 0.75, 31.48], [-3.74, 1.85, 30.83], [-6.15, 4.46, 30.75], [-2.82, 0.28, 30.17], [-2.28, 2.91, 30.11], [-4.6, 1.91, 29.17], [-5.56, 4.55, 28.9], [-5.12, 3.15, 27.6], [-6.81, 2.42, 27.35], [-8.08, 2.06, 50.2], [-6.75, 1.48, 49.16], [-7.76, 0.24, 48.0], [-6.89, 2.91, 47.85], [-9.44, 1.96, 46.9], [-9.98, 4.58, 46.86], [-8.48, 0.42, 46.25], [-10.86, 3.03, 46.11], [-7.57, 4.09, 45.51], [-7.09, 1.51, 45.46], [-9.42, 0.54, 44.57], [-10.08, 3.17, 44.38], [-9.12, 1.8, 43.18], [-10.84, 1.52, 42.39], [-8.45, 5.29, 42.24], [-6.72, 5.02, 41.45], [-7.69, 3.64, 40.24], [-7.23, 1.03, 40.05], [-9.83, 5.06, 39.32], [-9.92, 2.46, 39.26], [-8.61, 3.69, 38.63], [-11.01, 1.12, 38.42], [-7.53, 2.36, 37.77], [-7.43, 4.96, 37.72], [-9.63, 3.78, 36.99], [-10.08, 1.17, 36.81], [-9.12, 4.99, 35.6], [-10.84, 4.72, 34.81], [-8.45, 3.29, 34.66], [-6.72, 3.02, 33.87], [-7.76, 1.7, 32.65], [-7.0, 4.28, 32.48], [-9.54, 3.38, 31.62], [-10.02, 0.79, 31.57], [-8.52, 1.85, 30.95], [-10.93, 4.47, 30.87], [-7.67, 0.29, 30.22], [-7.13, 2.92, 30.16], [-9.35, 2.0, 29.24], [-10.27, 4.65, 29.12], [-9.26, 3.45, 27.93], [-10.79, 2.7, 27.24], [-12.87, 2.06, 50.2], [-11.54, 1.48, 49.16], [-12.55, 0.24, 48.0], [-11.68, 2.91, 47.85], [-14.24, 1.96, 46.9], [-0.39, 4.58, 46.86], [-13.28, 0.42, 46.25], [-1.27, 3.03, 46.11], [-12.37, 4.09, 45.51], [-11.88, 1.51, 45.46], [-14.21, 0.54, 44.57], [-0.49, 3.17, 44.38], [-13.91, 1.8, 43.18], [-1.25, 1.52, 42.39], [-13.24, 5.29, 42.24], [-11.52, 5.02, 41.45], [-12.48, 3.64, 40.24], [-12.03, 1.03, 40.05], [-0.24, 5.06, 39.32], [-0.34, 2.46, 39.26], [-13.41, 3.69, 38.63], [-1.42, 1.12, 38.42], [-12.32, 2.36, 37.77], [-12.23, 4.96, 37.72], [-0.04, 3.78, 36.99], [-0.49, 1.17, 36.81], [-13.91, 4.99, 35.6], [-1.25, 4.72, 34.81], [-13.24, 3.29, 34.66], [-11.52, 3.02, 33.87], [-12.57, 1.68, 32.72], [-11.86, 4.31, 32.53], [0.02, 3.35, 31.63], [-0.45, 0.75, 31.55], [-13.33, 1.82, 31.02], [-1.37, 4.43, 30.81], [-12.43, 0.29, 30.29], [-11.9, 2.92, 30.26], [-14.01, 2.02, 29.26], [-0.52, 4.62, 29.11], [-13.58, 3.56, 28.18], [-0.36, 2.79, 27.03]], "largest_force_eV_per_A": 0.09}, "notes_on_the_results": {"warnings": ["Te₂O₅'s bare levels, and so the dipole, are those of its partly filled plane, and may be far from a real surface's. So may the line-up, where the crystals hardly bond."]}, "run_times": ["structure search with the learned potential PET-MAD and D3 (258 atoms): 698 s on 16 vCPUs (Intel Xeon).", "r²SCAN+rVV10 potentials and edges of a bulk crystal in our DFT code, 2 runs (6 to 14 atoms): 4 to 13 s each on 16 vCPUs (AMD EPYC).", "HSE06 band edges of a bulk crystal in our DFT code, 2 runs (6 to 14 atoms): 6 to 17 s each on 16 vCPUs (AMD EPYC).", "r²SCAN+rVV10 relaxation of a slab in our DFT code, 3 runs (126 to 258 atoms): 112 to 3,526 s each on 16 vCPUs (AMD EPYC).", "r²SCAN+rVV10 single point of a slab in our DFT code, 3 runs (126 to 258 atoms): 61 to 283 s each on 16 vCPUs (AMD EPYC)."]}